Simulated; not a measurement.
{"material": "P6₃/mmc GaS(0001) on Fdd2 Sr₃As₄(010)", "family": "junctions of semiconductors and insulators", "design": {"substrate": "Sr3As4", "film": "GaS", "fit": 1}, "method": "One abrupt interface between two stoichiometric slabs in vacuum, at 0 K, with the film strained to the substrate. Indices are on the axes of each space group's standard setting. Each crystal was relaxed beforehand in r²SCAN+rVV10 in VASP. The learned potential PET-MAD ranked its faces and endings, and with D3 chose the arrangement, and but for magnetic metals and some other magnets set the film's thinning and inner displacements and each slab's far face, which DFT holds as they are. r²SCAN+rVV10 in our DFT code (PAW, 480 eV, dipole correction) relaxed up to 6 Å on each side of the interface, and the same atoms of each slab alone, for up to three pairs of endings. The values are those of the pair with the highest work of separation less the cost of its two cuts, which is the potential's less what the bare slabs gain in DFT. Band edges are those of the unstrained bulk crystals in HSE06, plus any spin–orbit shift from r²SCAN in VASP, lined up by the atoms' potentials in each slab's middle, and followed to the interface along any field there.", "check_against_measurements": {"summary": "The valence offsets were compared with published measurements on 103 pairs, whatever face was measured, and the conduction offsets on 40, many of them derived from measured gaps. They were 0.91 and 0.93 eV off (root mean square). Half of the valence offsets were within 0.38 eV, but 19 missed by over 1 eV, and the worst by 3.9 eV. Sorted afterwards, those with a face that is said to be made neutral by a partly filled plane, or with a warning of a field, did no better than predicting no change, and those with a gap of over 6 eV were about 1.2 eV off. The work and the dipole are unchecked. About a fifth of the library was added after this comparison: most of its magnets, ordered alloys and semimetals, every crystal of over 24 atoms, and those with Pr, Nd or a noble gas.", "properties": {"valence offset": {"bar": "missed, with a mean error in a change of 0.92 eV, against a bar of 0.35 and 1.76 for predicting no change", "least_change_taken_as_resolved": "0.95 eV"}, "conduction offset": {"bar": "missed, with a mean error in a change of 0.70 eV, against a bar of 0.35 and 1.42 for predicting no change", "least_change_taken_as_resolved": "0.95 eV"}}}, "known_limit": "Our DFT code often warns that a k-mesh, which is shifted off Γ, lacks the crystal's symmetry. For 107 bulk crystals with that warning, the HSE06 gaps were within 0.1 eV of VASP's. Its effect on the slabs is untested.", "warnings": ["Nothing tests how far the two crystals would react in time, or whether this interface could be grown. Other faces, endings or oxygen contents can give very different values."], "caution": "Some of these results are doubtful; see the notes after them.", "substrate": {"formula": "Sr3As4", "space_group": "Fdd2", "lattice_lengths_A": [14.872, 17.891, 5.984], "face": "(010)", "cells_in_the_ending": 1, "outer_planes_before_relaxing": "SrAs, SrAs₂ at 1.5 Å, SrAs at 2.9 Å", "on_the_relaxed_bare_face": "each element's outermost atom lies at a depth of 0.0 Å for As and 0.1 Å for Sr", "hse06_gap_eV": 1.13, "r2scan_rvv10_gap_without_spin_orbit_coupling_eV": 0.83, "spin_orbit_coupling_included": true, "bare_ionisation_energy_eV": 3.79, "bare_electron_affinity_eV": 2.66}, "film": {"formula": "GaS", "space_group": "P6_3/mmc", "lattice_lengths_A": [3.578, 3.578, 15.471], "face": "(0001)", "cells_in_the_ending": 1, "outer_planes_before_relaxing": "S, Ga at 1.1 Å", "on_the_relaxed_bare_face": "each element's outermost atom lies at a depth of 0.0 Å for S and 1.1 Å for Ga", "note": "The lattice lengths are the unstrained crystal's, and the bare levels the strained film's.", "hse06_gap_eV": 2.28, "r2scan_rvv10_gap_without_spin_orbit_coupling_eV": 1.82, "spin_orbit_coupling_included": true, "bare_ionisation_energy_eV": 6.08, "bare_electron_affinity_eV": 3.8}, "fit": "8 cells of GaS(0001) on 2 of Sr₃As₄(010), with [1-100] along [001], in 89.0 Å² and 166 atoms; the film is strained by +3.9% and −3.5% in the plane and +0.0% along its normal", "values": {"valence_offset_eV": -1.53, "conduction_offset_eV": -0.38, "work_of_separation_J_per_m2": 0.32, "shortest_distance_across_A": 3.18, "interface_dipole_eV": 0.75, "alignment": "staggered (type II), with the lower conduction edge in GaS and the higher valence edge in Sr₃As₄"}, "standard_errors": {}, "definitions": {"valence_offset_eV": "The film's valence edge less the substrate's.", "conduction_offset_eV": "The film's conduction edge less the substrate's.", "work_of_separation_J_per_m2": "The energy to part the interface into two relaxed slabs, with the film still strained.", "shortest_distance_across_A": "The shortest distance between an atom of the substrate and one of the film.", "interface_dipole_eV": "How far joining raises the film's levels against the substrate's, from where a common vacuum level puts them."}, "search": ["the learned potential PET-MAD, with D3's dispersion, relaxed 32 placings, and has a work of separation of 0.46 J/m² for this one", "Sr₃As₄ ends, before relaxing and in one cell of its face, in SrAs, SrAs₂ at 1.5 Å, SrAs at 2.9 Å", "GaS ends, before relaxing and in one cell of its face, in S, Ga at 1.1 Å"], "other_endings": [], "bonding": "shortest distance across 3.18 Å (S–Sr, the film's atom first); contacts within 1.17 times their covalent radii and 0.7 Å of both atoms' shortest: S–Sr 4.5 per nm² at 3.18–3.41 Å", "structure": {"cell_A": [[5.984, 0.0, 0.0], [0.0, 14.872, 0.0], [0.0, 0.0, 57.6]], "symbols": "Sr As As Sr As As Sr Sr As As Sr As As Sr Sr As As Sr As As Sr Sr As As Sr As As Sr Sr As As Sr As As Sr Sr As As Sr As As Sr Sr As As Sr As As Sr Sr As As Sr As As Sr Sr As As Sr As As Sr Sr As As Sr As As Sr S Ga Ga S S Ga Ga S S Ga Ga S S Ga Ga S S Ga Ga S S Ga Ga S S Ga Ga S S Ga Ga S S Ga Ga S S Ga Ga S S Ga Ga S S Ga Ga S S Ga Ga S S Ga Ga S S Ga Ga S S Ga Ga S S Ga Ga S S Ga Ga S S Ga Ga S S Ga Ga S S Ga Ga S S Ga Ga S S Ga Ga S S Ga Ga S", "substrate_atoms": 70, "positions_from_the_learned_potential_A": [[1.48, 3.94, 7.1], [4.45, 4.97, 7.01], [2.95, 1.29, 8.22], [0.0, 14.81, 8.57], [5.95, 6.24, 8.5], [1.41, 2.44, 9.84], [4.38, 3.7, 9.92], [2.82, 0.04, 11.42], [2.87, 6.13, 11.49], [4.5, 2.44, 12.86], [1.5, 3.72, 12.9], [4.5, 5.0, 12.94], [2.88, 1.28, 14.33], [2.84, 7.4, 14.38], [4.34, 3.69, 15.89], [1.39, 4.99, 15.95], [0.01, 1.28, 17.33], [3.0, 0.0, 17.37], [3.01, 6.16, 17.42], [4.38, 2.44, 18.8], [1.35, 3.75, 18.86], [5.83, 0.03, 20.36], [5.87, 6.16, 20.42], [1.51, 2.44, 21.81], [4.5, 3.72, 21.85], [1.51, 5.0, 21.89], [5.87, 1.31, 23.25], [5.81, 7.39, 23.36], [1.36, 3.75, 24.85], [4.37, 4.99, 24.96], [3.06, 1.2, 26.14], [0.04, 0.01, 26.22], [5.91, 6.15, 26.52], [1.53, 2.32, 27.63], [4.5, 3.47, 27.83], [4.48, 11.37, 7.1], [1.46, 12.41, 7.01], [5.94, 8.73, 8.22], [2.99, 7.37, 8.57], [2.96, 13.68, 8.5], [4.4, 9.88, 9.84], [1.38, 11.14, 9.92], [5.81, 7.48, 11.42], [5.86, 13.56, 11.49], [1.51, 9.88, 12.86], [4.5, 11.15, 12.9], [1.51, 12.43, 12.94], [5.87, 8.71, 14.33], [5.83, 14.84, 14.38], [1.35, 11.12, 15.89], [4.38, 12.43, 15.95], [3.01, 8.71, 17.33], [0.01, 7.44, 17.37], [0.01, 13.59, 17.42], [1.39, 9.88, 18.8], [4.34, 11.19, 18.86], [2.84, 7.47, 20.36], [2.88, 13.59, 20.42], [4.5, 9.88, 21.81], [1.5, 11.15, 21.85], [4.5, 12.43, 21.89], [2.88, 8.72, 23.26], [2.82, 14.82, 23.31], [4.38, 11.18, 24.81], [1.43, 12.4, 24.92], [5.97, 8.66, 26.29], [2.97, 7.52, 26.31], [2.99, 13.57, 26.45], [4.43, 9.96, 27.62], [1.45, 11.06, 27.85], [0.26, 13.6, 50.59], [5.3, 0.58, 49.52], [5.3, 0.59, 47.07], [0.26, 13.6, 46.01], [5.32, 0.58, 42.85], [0.28, 13.6, 41.78], [0.28, 13.6, 39.34], [5.32, 0.58, 38.27], [0.26, 13.6, 35.11], [5.3, 0.57, 34.05], [5.26, 0.56, 31.59], [0.27, 13.58, 30.43], [0.26, 2.44, 50.59], [5.3, 4.3, 49.52], [5.3, 4.3, 47.07], [0.26, 2.44, 46.01], [5.32, 4.3, 42.85], [0.28, 2.44, 41.78], [0.28, 2.44, 39.34], [5.32, 4.3, 38.27], [0.26, 2.44, 35.11], [5.3, 4.31, 34.09], [5.31, 4.35, 31.67], [0.22, 2.48, 30.57], [3.26, 0.58, 50.59], [2.3, 2.44, 49.52], [2.3, 2.44, 47.07], [3.25, 0.59, 46.01], [2.32, 2.44, 42.85], [3.27, 0.58, 41.78], [3.28, 0.58, 39.34], [2.32, 2.44, 38.27], [3.25, 0.58, 35.11], [2.31, 2.44, 34.04], [2.31, 2.41, 31.58], [3.26, 0.58, 30.45], [0.26, 6.16, 50.59], [5.3, 8.02, 49.52], [5.3, 8.02, 47.07], [0.26, 6.16, 46.01], [5.32, 8.02, 42.85], [0.28, 6.16, 41.78], [0.28, 6.16, 39.34], [5.32, 8.02, 38.27], [0.26, 6.16, 35.11], [5.3, 8.02, 34.03], [5.3, 7.98, 31.57], [0.28, 6.14, 30.47], [3.26, 4.3, 50.59], [2.3, 6.16, 49.52], [2.3, 6.16, 47.07], [3.25, 4.3, 46.01], [2.32, 6.16, 42.85], [3.27, 4.3, 41.78], [3.28, 4.3, 39.34], [2.32, 6.16, 38.27], [3.25, 4.3, 35.11], [2.3, 6.16, 34.05], [2.29, 6.19, 31.61], [3.27, 4.31, 30.55], [0.26, 9.88, 50.59], [5.3, 11.74, 49.52], [5.3, 11.74, 47.07], [0.26, 9.88, 46.01], [5.32, 11.74, 42.85], [0.28, 9.88, 41.78], [0.28, 9.88, 39.34], [5.32, 11.74, 38.27], [0.26, 9.88, 35.11], [5.29, 11.74, 34.05], [5.32, 11.75, 31.59], [0.32, 9.88, 30.55], [3.26, 8.02, 50.59], [2.3, 9.88, 49.52], [2.3, 9.88, 47.07], [3.25, 8.02, 46.01], [2.32, 9.88, 42.85], [3.27, 8.02, 41.78], [3.28, 8.02, 39.34], [2.32, 9.88, 38.27], [3.25, 8.02, 35.11], [2.32, 9.87, 34.07], [2.36, 9.84, 31.64], [3.26, 7.99, 30.48], [3.26, 11.74, 50.59], [2.3, 13.6, 49.52], [2.3, 13.6, 47.07], [3.25, 11.74, 46.01], [2.32, 13.6, 42.85], [3.27, 11.74, 41.78], [3.28, 11.74, 39.34], [2.32, 13.6, 38.27], [3.25, 11.74, 35.11], [2.3, 13.6, 34.04], [2.3, 13.61, 31.57], [3.25, 11.72, 30.51]], "relaxed_positions_A": [[1.48, 3.94, 7.1], [4.45, 4.97, 7.01], [2.95, 1.29, 8.22], [0.0, 14.81, 8.57], [5.95, 6.24, 8.5], [1.41, 2.44, 9.84], [4.38, 3.7, 9.92], [2.82, 0.04, 11.42], [2.87, 6.13, 11.49], [4.5, 2.44, 12.86], [1.5, 3.72, 12.9], [4.5, 5.0, 12.94], [2.88, 1.28, 14.33], [2.84, 7.4, 14.38], [4.34, 3.69, 15.89], [1.39, 4.99, 15.95], [0.01, 1.28, 17.33], [3.0, 0.0, 17.37], [3.01, 6.16, 17.42], [4.38, 2.44, 18.8], [1.35, 3.75, 18.86], [5.83, 0.03, 20.36], [5.87, 6.16, 20.42], [1.51, 2.44, 21.81], [4.5, 3.72, 21.85], [1.51, 5.0, 21.89], [5.87, 1.3, 23.26], [5.82, 7.38, 23.36], [1.38, 3.74, 24.83], [4.4, 4.98, 24.96], [3.08, 1.21, 26.15], [0.07, 0.03, 26.21], [5.94, 6.15, 26.55], [1.57, 2.37, 27.65], [4.53, 3.49, 27.77], [4.48, 11.37, 7.1], [1.46, 12.41, 7.01], [5.94, 8.73, 8.22], [2.99, 7.37, 8.57], [2.96, 13.68, 8.5], [4.4, 9.88, 9.84], [1.38, 11.14, 9.92], [5.81, 7.48, 11.42], [5.86, 13.56, 11.49], [1.51, 9.88, 12.86], [4.5, 11.15, 12.9], [1.51, 12.43, 12.94], [5.87, 8.71, 14.33], [5.83, 14.84, 14.38], [1.35, 11.12, 15.89], [4.38, 12.43, 15.95], [3.01, 8.71, 17.33], [0.01, 7.44, 17.37], [0.01, 13.59, 17.42], [1.39, 9.88, 18.8], [4.34, 11.19, 18.86], [2.84, 7.47, 20.36], [2.88, 13.59, 20.42], [4.5, 9.88, 21.81], [1.5, 11.15, 21.85], [4.5, 12.43, 21.89], [2.88, 8.72, 23.26], [2.83, 14.81, 23.31], [4.38, 11.17, 24.81], [1.45, 12.4, 24.93], [5.98, 8.66, 26.3], [3.0, 7.51, 26.26], [3.01, 13.58, 26.49], [4.42, 9.95, 27.66], [1.47, 11.05, 27.79], [0.25, 13.6, 50.59], [5.28, 0.59, 49.51], [5.28, 0.59, 47.07], [0.25, 13.6, 46.0], [5.3, 0.59, 42.84], [0.27, 13.6, 41.77], [0.27, 13.6, 39.33], [5.3, 0.59, 38.26], [0.25, 13.6, 35.1], [5.29, 0.58, 34.04], [5.24, 0.57, 31.6], [0.24, 13.59, 30.48], [0.25, 2.45, 50.59], [5.28, 4.3, 49.51], [5.28, 4.31, 47.07], [0.25, 2.45, 46.0], [5.3, 4.3, 42.84], [0.27, 2.45, 41.77], [0.27, 2.45, 39.33], [5.3, 4.3, 38.26], [0.25, 2.44, 35.1], [5.29, 4.31, 34.08], [5.27, 4.34, 31.68], [0.18, 2.47, 30.58], [3.24, 0.59, 50.59], [2.29, 2.44, 49.51], [2.29, 2.45, 47.07], [3.24, 0.59, 46.0], [2.31, 2.45, 42.84], [3.26, 0.59, 41.77], [3.26, 0.59, 39.33], [2.31, 2.45, 38.26], [3.24, 0.58, 35.1], [2.29, 2.44, 34.02], [2.28, 2.42, 31.56], [3.23, 0.58, 30.47], [0.25, 6.16, 50.59], [5.28, 8.02, 49.51], [5.28, 8.02, 47.07], [0.25, 6.16, 46.0], [5.3, 8.02, 42.84], [0.27, 6.16, 41.77], [0.27, 6.16, 39.33], [5.3, 8.02, 38.26], [0.25, 6.16, 35.1], [5.28, 8.02, 34.02], [5.27, 8.0, 31.57], [0.25, 6.14, 30.52], [3.24, 4.3, 50.59], [2.29, 6.16, 49.51], [2.29, 6.16, 47.07], [3.24, 4.31, 46.0], [2.31, 6.16, 42.84], [3.26, 4.3, 41.77], [3.26, 4.3, 39.33], [2.31, 6.16, 38.26], [3.24, 4.3, 35.1], [2.29, 6.16, 34.04], [2.28, 6.2, 31.62], [3.24, 4.32, 30.55], [0.25, 9.88, 50.59], [5.28, 11.74, 49.51], [5.28, 11.74, 47.07], [0.25, 9.88, 46.0], [5.3, 11.74, 42.84], [0.27, 9.88, 41.77], [0.27, 9.88, 39.33], [5.3, 11.74, 38.26], [0.25, 9.88, 35.1], [5.28, 11.74, 34.03], [5.29, 11.74, 31.58], [0.29, 9.88, 30.54], [3.24, 8.02, 50.59], [2.29, 9.88, 49.51], [2.29, 9.88, 47.07], [3.24, 8.02, 46.0], [2.31, 9.88, 42.84], [3.26, 8.02, 41.77], [3.26, 8.02, 39.33], [2.31, 9.88, 38.26], [3.24, 8.02, 35.1], [2.31, 9.88, 34.06], [2.32, 9.85, 31.64], [3.23, 8.01, 30.49], [3.24, 11.74, 50.59], [2.29, 13.6, 49.51], [2.29, 13.6, 47.07], [3.24, 11.74, 46.0], [2.31, 13.6, 42.84], [3.26, 11.74, 41.77], [3.26, 11.74, 39.33], [2.31, 13.6, 38.26], [3.24, 11.74, 35.1], [2.29, 13.6, 34.03], [2.29, 13.61, 31.59], [3.22, 11.73, 30.52]], "largest_force_eV_per_A": 0.013}, "notes_on_the_results": {"warnings": ["The joined cell has next to no gap in r²SCAN, so the offsets depend on how the states there are filled."]}, "run_times": ["structure search with the learned potential PET-MAD and D3 (166 atoms): 268 s on 16 vCPUs (AMD EPYC).", "r²SCAN+rVV10 potentials and edges of a bulk crystal in our DFT code, 2 runs (8 to 14 atoms): 5 to 22 s each on 16 vCPUs (AMD EPYC).", "HSE06 band edges of a bulk crystal in our DFT code, 2 runs (8 to 14 atoms): 5 to 25 s each on 16 vCPUs (AMD EPYC).", "r²SCAN+rVV10 relaxation of a slab in our DFT code, 3 runs (70 to 166 atoms): 54 to 2,704 s each on 16 vCPUs (AMD EPYC, Intel Xeon).", "r²SCAN+rVV10 single point of a slab in our DFT code, 3 runs (70 to 166 atoms): 58 to 558 s each on 16 vCPUs (AMD EPYC)."]}